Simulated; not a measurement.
{"formula": "Cs2CuF4", "space_group": "Cmce", "property": "phonon spectrum", "method": {"name": "harmonic phonons by finite displacements in r²SCAN", "program": "The DFT code for the forces and phonopy 4.13 for the interpolation, with our own scripts for the force constants and sums", "known_error": "In our tests of r²SCAN on magnetic insulators, mostly with a U, the highest optical frequency at Γ, without any longitudinal shift, was typically 1% from the measured one and at worst 35% (17 crystals), and the entropy, which lacks the spins' part, up to 22% too low (4)."}, "notes": ["The force constants are from frozen waves at 6 distinct wavevectors, on a superlattice that is at least 12 Å across.", "The LO–TO splitting is from Born charges and ε∞ found by perturbation theory with PBEsol+U, on the crystal as relaxed in PBEsol+U, with a U of 7 eV on Cu, so the longitudinal modes and the highest frequency are less sure than the rest.", "The optical frequencies at Γ are without the shift of the longitudinal modes.", "The sums over the modes are given whether or not the crystal survives to each temperature, and leave out anharmonicity, thermal expansion and the spins' part.", "An instability between the calculated wavevectors could be missed, as could a weak one to a uniform strain.", "The Debye temperature is that of a Debye spectrum with the same mean frequency, and can lie far from the usual one, which rests on the sound waves.", "The dispersion's lines are in the reciprocal axes of the conventional cell, and run from Γ up to the wave that doubles the primitive cell. A point with * is interpolated, which is least sure for the lowest branches, and can make a real mode imaginary. At ζ = 0 the longitudinal modes have their shift for that direction.", "Wavevectors q are in the reciprocal axes of the conventional cell.", "The remaining notes are on the crystal's structure and ground state.", "r²SCAN can choose the wrong magnetic order, or give one to a crystal that really has none."], "caution": "The crystal's structure or ground state is in some doubt; see the notes after the results.", "structure": {"cell": {"a": 14.016, "b": 6.243, "c": 6.243}, "sites": [["Cs", "8d", 0.3556, 0, 0], ["Cu", "4a", 0, 0, 0], ["F", "8d", 0.1368, 0, 0], ["F", "8f", 0, 0.2158, 0.2158]], "relaxed_in": "r²SCAN", "starting_structure": "a guess, made by putting other elements into another crystal's structure, and relaxing or resizing it with learned potentials"}, "values": {"has_imaginary_modes": false, "highest_frequency_cm-1": 481, "optical_frequencies_at_gamma_cm-1": [49, 59, 60, 60, 65, 69, 73, 76, 95, 98, 98, 109, 111, 112, 115, 116, 119, 140, 140, 142, 161, 162, 210, 217, 217, 240, 241, 241, 252, 252, 274, 304, 304, 410, 433, 434, 448, 448, 450], "highest_longitudinal_frequency_at_gamma_cm-1": 481, "frequencies_at_zone_boundary_cm-1": {"q = (1, 0, 0)": [22, 22, 49, 53, 53, 58, 60, 65, 69, 73, 76, 91, 98, 98, 111, 112, 115, 116, 119, 120, 139, 139, 142, 163, 163, 210, 217, 217, 240, 240, 241, 252, 252, 281, 304, 312, 418, 434, 448, 448, 450, 472], "q = (0, 0, 1/2)": [36, 36, 43, 43, 62, 62, 68, 68, 70, 70, 75, 75, 108, 108, 108, 108, 111, 111, 125, 125, 144, 144, 159, 159, 175, 175, 231, 231, 248, 248, 259, 259, 266, 266, 310, 310, 417, 417, 432, 432, 471, 471], "q = (1/2, 1/2, 0)": [40, 40, 47, 47, 62, 62, 65, 65, 73, 73, 77, 77, 105, 105, 108, 108, 111, 111, 125, 125, 146, 146, 160, 160, 175, 175, 228, 228, 248, 248, 252, 252, 267, 267, 310, 310, 414, 414, 439, 439, 472, 472], "q = (1, 0, 1/2)": [46, 46, 52, 52, 60, 60, 60, 60, 79, 79, 80, 80, 103, 103, 106, 106, 109, 109, 124, 124, 149, 149, 160, 160, 176, 176, 223, 223, 248, 248, 248, 248, 268, 268, 312, 312, 413, 413, 444, 444, 471, 471], "q = (1/2, 1/2, 1/2)": [54, 54, 58, 58, 59, 59, 61, 61, 62, 62, 89, 89, 91, 91, 110, 110, 117, 117, 122, 122, 153, 153, 167, 167, 169, 169, 230, 230, 249, 249, 262, 262, 270, 270, 306, 306, 435, 435, 435, 435, 453, 453]}, "dispersion_cm-1": {"(ζ, 0, 0)": {"ζ = 0": [0, 0, 0, 49, 59, 60, 60, 65, 69, 73, 76, 95, 98, 98, 111, 112, 115, 116, 119, 139, 140, 140, 142, 161, 162, 210, 217, 217, 240, 241, 241, 252, 252, 283, 304, 304, 410, 434, 448, 448, 450, 481], "ζ = 1/2*": [15, 15, 39, 53, 53, 57, 57, 70, 71, 71, 74, 92, 98, 98, 112, 112, 116, 117, 117, 131, 140, 140, 142, 162, 162, 211, 217, 217, 240, 240, 241, 252, 252, 282, 304, 308, 414, 434, 448, 448, 450, 477], "ζ = 1": [22, 22, 49, 53, 53, 58, 60, 65, 69, 73, 76, 91, 98, 98, 111, 112, 115, 116, 119, 120, 139, 139, 142, 163, 163, 210, 217, 217, 240, 240, 241, 252, 252, 281, 304, 312, 418, 434, 448, 448, 450, 472]}, "(0, ζ, 0)": {"ζ = 0": [0, 0, 0, 49, 59, 60, 62, 65, 69, 73, 76, 95, 98, 109, 110, 111, 115, 116, 119, 126, 140, 140, 142, 161, 163, 210, 217, 231, 240, 241, 252, 252, 274, 277, 304, 304, 410, 433, 434, 448, 450, 474], "ζ = 1/2*": [36, 43, 46, 52, 60, 60, 62, 68, 70, 76, 79, 79, 103, 106, 108, 108, 109, 111, 124, 126, 144, 148, 158, 161, 174, 176, 223, 231, 248, 248, 248, 259, 266, 268, 310, 312, 412, 417, 433, 444, 471, 472], "ζ = 1": [22, 22, 49, 53, 53, 58, 60, 65, 69, 73, 76, 91, 98, 98, 111, 112, 115, 116, 119, 120, 139, 139, 142, 163, 163, 210, 217, 217, 240, 240, 241, 252, 252, 281, 304, 312, 418, 434, 448, 448, 450, 472]}, "(0, 0, ζ)": {"ζ = 0": [0, 0, 0, 51, 59, 60, 60, 65, 69, 73, 76, 95, 98, 109, 110, 112, 115, 116, 119, 125, 140, 140, 142, 162, 162, 210, 217, 231, 241, 241, 252, 252, 274, 277, 304, 304, 410, 433, 434, 448, 450, 474], "ζ = 1/4*": [20, 20, 40, 47, 60, 60, 63, 64, 65, 72, 79, 88, 100, 109, 110, 110, 112, 119, 121, 124, 140, 143, 149, 162, 165, 193, 229, 231, 243, 244, 251, 257, 272, 272, 307, 308, 411, 432, 433, 433, 462, 474], "ζ = 1/2": [36, 36, 43, 43, 62, 62, 68, 68, 70, 70, 75, 75, 108, 108, 108, 108, 111, 111, 125, 125, 144, 144, 159, 159, 175, 175, 231, 231, 248, 248, 259, 259, 266, 266, 310, 310, 417, 417, 432, 432, 471, 471]}}, "density_of_states": {"bin_width_cm-1": 25, "percent_of_modes": [1, 6, 17, 7, 15, 6, 8, 2, 1, 9, 8, 1, 5, 0, 0, 0, 3, 6, 5, 0]}, "mean_frequency_cm-1": 187, "mean_frequency_by_element_cm-1": {"Cs": 70, "Cu": 208, "F": 240}, "debye_temperature_of_the_mean_frequency_K": 358, "widest_gap_cm-1": 92, "branch_groups": [{"branches": 28, "range_cm-1": [0, 232], "kinetic_energy_percent": {"F": 43, "Cs": 43, "Cu": 14}}, {"branches": 6, "range_cm-1": [240, 283], "kinetic_energy_percent": {"F": 90}}, {"branches": 2, "range_cm-1": [304, 315], "kinetic_energy_percent": {"F": 99}}, {"branches": 6, "range_cm-1": [407, 481], "kinetic_energy_percent": {"F": 76, "Cu": 24}}], "zero_point_energy_meV_per_atom": 34.7, "vibrational_free_energy_meV_per_atom": {"50 K": 34, "100 K": 29, "200 K": 8, "298 K": -24, "600 K": -162, "1000 K": -404}, "vibrational_entropy_J_per_K_mol_atoms": {"50 K": 5.4, "100 K": 13.7, "200 K": 26.3, "298 K": 35.0, "600 K": 51.6, "1000 K": 64.2}, "isochoric_heat_capacity_J_per_K_mol_atoms": {"50 K": 8.7, "100 K": 15.2, "200 K": 20.8, "298 K": 22.8, "600 K": 24.3, "1000 K": 24.7}, "isochoric_specific_heat_at_298_K_J_per_g_K": 0.393, "mean_on_site_force_constant_N_per_m": {"Cs": 43, "Cu": 244, "F": 80}, "rms_displacement_along_one_axis_at_298_K_Å": {"Cs": 0.133, "Cu": 0.12, "F": 0.142}, "rms_displacement_along_one_axis_at_0_K_Å": {"Cs": 0.046, "Cu": 0.047, "F": 0.071}, "rms_displacement_by_axis_at_298_K_Å": {"Cs": {"a": 0.124, "b": 0.138, "c": 0.138}, "Cu": {"a": 0.11, "b": 0.125, "c": 0.125}, "F": {"a": 0.132, "b": 0.147, "c": 0.147}}}, "ground_state": {"method": "r²SCAN", "program": "dft", "energy_above_hull_meV_per_atom": 0, "magnetic_order": "ferromagnetic", "kind_of_order_is_decided_in_this_method": false}, "notes_on_the_results": {"notes": ["The zone's boundary is listed only where a wave doubles the cell. The softest mode there has 63% of its kinetic energy on Cs, 20% on F and 17% on Cu.", "The forces are those of its calculated ferromagnetic order at 0 K.", "The remaining notes are on the crystal's structure and ground state.", "The magnetic order is undecided, since the lowest states are too close to rank with confidence.", "Without a U, the gap in r²SCAN of a compound with moments on an open d shell can be several times too narrow."]}, "run_times": {"this_property": ["r²SCAN single point, 60 runs (spin-polarised): from 16 s (14 atoms, 128 k-points) to 2.5 min (28 atoms, 64 k-points) on 16 vCPUs, summing to 60 min.", "PBEsol+U single point, 5 runs (14 atoms, spin-polarised): from 6 s (3×3×3 k-mesh, light settings) to 19 s (144 k-points) on 4 vCPUs (AMD EPYC), summing to 47 s.", "PBEsol+U search for the lowest filling of the orbitals, 2 runs (14 atoms, spin-polarised, light settings): 7 s (3×3×3 k-mesh) and 37 s (15 k-points) on 4 vCPUs (AMD EPYC).", "PBEsol+U relaxation (14 atoms, 36 k-points, spin-polarised, 5 steps): 17 s on 4 vCPUs (AMD EPYC).", "PBEsol+U single point with band energies, 3 runs (14 atoms, 144 k-points, spin-polarised): from 10 s (bands at 56 k-points) to 29 s (bands at 64 k-points) on 16 vCPUs, summing to 52 s.", "PBEsol+U DFPT permittivity and Born charges with their ground state (14 atoms, 36 k-points, further k-points of its own for the field's response, spin-polarised): 33 s on 16 vCPUs (Intel Xeon).", "phonopy, phonon spectrum and thermal properties from given force constants (14 atoms): 3 s on 4 vCPUs (AMD EPYC).", "phonopy, phonon density of states from given force constants (14 atoms): 2 s on 4 vCPUs (AMD EPYC).", "phonopy, phonon dispersion from given force constants (14 atoms): 1 s on 4 vCPUs (AMD EPYC).", "Together these used 16 vCPU-hours."]}}